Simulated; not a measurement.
{"formula": "MnTeI", "space_group": "Pmmn", "property": "band gap", "method": {"name": "HSE06, without phonons or spin–orbit coupling", "program": "dft", "known_error": "In our tests HSE06 and r²SCAN disagreed on which magnets are half-metals, as on Co₂MnSi and Co₂FeSi, and we have no test of one spin's gap against measurement."}, "notes": ["HSE06 exaggerates a metal's splitting of the spins, and can make a half-metal of one that really has no such gap, or no moments.", "The calculation keeps the crystal's symmetry, so it could miss a gap that needs orbitals or charges to order, or atoms to pair.", "The remaining notes are on the crystal's structure and ground state.", "Without a U, r²SCAN+rVV10 can turn an insulating oxide or halide with moments into a metal.", "r²SCAN+rVV10 can give a metal moments that are too large, or that the real one lacks, and can choose the wrong order.", "r²SCAN's large moments on Mn made several metals' volumes over 5% too large in our tests."], "caution": "The crystal's structure or ground state is in some doubt; see the notes after the results.", "values": {"band_gap_eV": 0.0, "gap_of_one_spin_eV": 1.97}, "structure": {"origin_choice": 2, "cell": {"a": 3.9, "b": 5.719, "c": 8.055}, "sites": [["Mn", "2a", 0.25, 0.25, 0.1355], ["Te", "2b", 0.25, 0.75, 0.1071], ["I", "2b", 0.25, 0.75, 0.6245]], "relaxed_in": "r²SCAN+rVV10", "starting_structure": "a guess, made by putting other elements into a structure that a learned potential had relaxed, and scaling its cell"}, "ground_state": {"method": "r²SCAN+rVV10", "program": "dft", "energy_above_hull_meV_per_atom": 88, "band_gap_eV": 0.0, "band_gap_with_spin_orbit_eV": 0.0, "magnetic_order": "ferromagnetic"}, "notes_on_the_results": {"notes": ["It is a half-metal in HSE06: the minority spin has a gap of 1.97 eV, with the Fermi level about 0.3 eV above the gap's lower edge.", "In r²SCAN+rVV10 it is a half-metal too.", "The remaining notes are on the crystal's structure and ground state.", "The crystal's relaxation moved far from the starting structure."]}, "run_times": {"this_property": ["HSE06 single point with band energies, 2 runs (6 atoms, 108 k-points, bands at 10 k-points, spin-polarised): 38 to 52 s each on 16 vCPUs.", "PBEsol+U single point, 2 runs (6 atoms, 18 k-points, spin-polarised): 6 to 9 s each on 4 vCPUs (Intel Xeon).", "PBEsol+U search for the lowest filling of the orbitals (6 atoms, 18 k-points, spin-polarised, light settings): 5 s on 4 vCPUs (AMD EPYC).", "Together these used 25 vCPU-minutes."]}}